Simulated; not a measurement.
{"formula": "GdBiO4", "space_group": "C2/c", "property": "altermagnetism and spin splitting", "method": {"name": "r²SCAN", "program": "dft", "known_error": "Its classing of a given order agreed with a second analysis for all 137 antiferromagnets in our tests, so it is as sure as the calculated order and structure."}, "notes": ["These values belong to the calculated collinear order, which may well not be the real one, and another order would have others.", "The values leave out spin–orbit coupling.", "The remaining notes are on the crystal's structure and ground state.", "The gap in r²SCAN is typically 20 to 30% too narrow, by our tests.", "r²SCAN can choose the wrong magnetic order, or give one to a crystal that really has none."], "structure": {"cell": {"a": 7.266, "b": 11.215, "c": 5.268, "beta": 130.62}, "sites": [["Gd", "4e", 0, 0.1359, 0.25], ["Bi", "4e", 0, 0.6015, 0.25], ["O", "8f", 0.1711, 0.2831, 0.6673], ["O", "8f", 0.2429, 0.4719, 0.2311]], "relaxed_in": "r²SCAN", "starting_structure": "a guess, made by putting other elements into another crystal's structure, and relaxing or resizing it with learned potentials"}, "values": {"is_altermagnet": false, "largest_spin_moment_within_a_sphere_μB": 6.87}, "ground_state": {"method": "r²SCAN", "program": "dft", "energy_above_hull_meV_per_atom": 6, "magnetic_order": "antiferromagnetic"}, "notes_on_the_results": {"notes": ["In the calculated order, spins are opposed in all of the Gd–Gd pairs at 3.77 Å and in all at 4.03 Å. The real crystal's pattern can be another.", "It isn't an altermagnet, since an inversion takes one spin's atoms to the other's, which makes the two spins' bands the same at every k-point. None of the orders that were searched is one.", "The remaining notes are on the crystal's structure and ground state.", "The crystal lies 6 meV per atom above another structure of this formula, one built by analogy with a form of PrBiO₄, in space group P2_1/c."]}}